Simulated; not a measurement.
{"material": "P6₃/mmc GaSe(0001) on R3m MoS₂(0001)", "family": "junctions of semiconductors and insulators", "design": {"substrate": "MoS2 R3m", "film": "GaSe P6_3/mmc", "fit": 1}, "method": "One abrupt interface between two stoichiometric slabs in vacuum, at 0 K, with the film strained to the substrate. Indices are on the axes of each space group's standard setting. Each crystal was relaxed beforehand in r²SCAN+rVV10 in VASP. The learned potential PET-MAD ranked its faces and endings, and with D3 chose the arrangement, and but for magnetic metals and some other magnets set the film's thinning and inner displacements and each slab's far face, which DFT holds as they are. r²SCAN+rVV10 in our DFT code (PAW, 480 eV, dipole correction) relaxed up to 6 Å on each side of the interface, and the same atoms of each slab alone, for up to three pairs of endings. The values are those of the pair with the highest work of separation less the cost of its two cuts, which is the potential's less what the bare slabs gain in DFT. Band edges are those of the unstrained bulk crystals in HSE06, plus any spin–orbit shift from r²SCAN in VASP, lined up by the atoms' potentials in each slab's middle, and followed to the interface along any field there.", "check_against_measurements": {"summary": "The valence offsets were compared with published measurements on 103 pairs, whatever face was measured, and the conduction offsets on 40, many of them derived from measured gaps. They were 0.91 and 0.93 eV off (root mean square). Half of the valence offsets were within 0.38 eV, but 19 missed by over 1 eV, and the worst by 3.9 eV. Sorted afterwards, those with a face that is said to be made neutral by a partly filled plane, or with a warning of a field, did no better than predicting no change, and those with a gap of over 6 eV were about 1.2 eV off. The work and the dipole are unchecked. About a fifth of the library was added after this comparison: most of its magnets, ordered alloys and semimetals, every crystal of over 24 atoms, and those with Pr, Nd or a noble gas.", "properties": {"valence offset": {"bar": "missed, with a mean error in a change of 0.92 eV, against a bar of 0.35 and 1.76 for predicting no change", "least_change_taken_as_resolved": "0.95 eV"}, "conduction offset": {"bar": "missed, with a mean error in a change of 0.70 eV, against a bar of 0.35 and 1.42 for predicting no change", "least_change_taken_as_resolved": "0.95 eV"}}}, "known_limit": "Our DFT code often warns that a k-mesh, which is shifted off Γ, lacks the crystal's symmetry. For 107 bulk crystals with that warning, the HSE06 gaps were within 0.1 eV of VASP's. Its effect on the slabs is untested.", "warnings": ["Nothing tests how far the two crystals would react in time, or whether this interface could be grown. Other faces, endings or oxygen contents can give very different values."], "substrate": {"formula": "MoS2", "space_group": "R3m", "lattice_lengths_A": [3.178, 3.178, 18.608], "face": "(0001)", "cells_in_the_ending": 1, "outer_planes_before_relaxing": "S, Mo at 1.6 Å", "on_the_relaxed_bare_face": "each element's outermost atom lies at a depth of 0.0 Å for S and 1.6 Å for Mo", "hse06_gap_eV": 1.41, "r2scan_rvv10_gap_without_spin_orbit_coupling_eV": 1.02, "spin_orbit_coupling_included": true, "bare_ionisation_energy_eV": 5.74, "bare_electron_affinity_eV": 4.32}, "film": {"formula": "GaSe", "space_group": "P6_3/mmc", "lattice_lengths_A": [3.757, 3.757, 16.024], "face": "(0001)", "cells_in_the_ending": 1, "outer_planes_before_relaxing": "Se, Ga at 1.2 Å", "on_the_relaxed_bare_face": "each element's outermost atom lies at a depth of 0.0 Å for Se and 1.2 Å for Ga", "note": "The lattice lengths are the unstrained crystal's, and the bare levels the strained film's.", "hse06_gap_eV": 1.79, "r2scan_rvv10_gap_without_spin_orbit_coupling_eV": 1.41, "spin_orbit_coupling_included": true, "bare_ionisation_energy_eV": 5.39, "bare_electron_affinity_eV": 3.6}, "fit": "3 cells of GaSe(0001) on 4 of MoS₂(0001), with [01-10] along [1-210], in 35.0 Å² and 84 atoms; the film is strained by −2.4% and −2.4% in the plane and +1.4% along its normal", "values": {"valence_offset_eV": 0.27, "conduction_offset_eV": 0.66, "work_of_separation_J_per_m2": 0.26, "shortest_distance_across_A": 3.54, "interface_dipole_eV": -0.07, "alignment": "staggered (type II), with the lower conduction edge in MoS₂ and the higher valence edge in GaSe"}, "standard_errors": {}, "definitions": {"valence_offset_eV": "The film's valence edge less the substrate's.", "conduction_offset_eV": "The film's conduction edge less the substrate's.", "work_of_separation_J_per_m2": "The energy to part the interface into two relaxed slabs, with the film still strained.", "shortest_distance_across_A": "The shortest distance between an atom of the substrate and one of the film.", "interface_dipole_eV": "How far joining raises the film's levels against the substrate's, from where a common vacuum level puts them."}, "search": ["the learned potential PET-MAD, with D3's dispersion, relaxed 32 placings, and has a work of separation of 0.33 J/m² for this one", "MoS₂ ends, before relaxing and in one cell of its face, in S, Mo at 1.6 Å", "GaSe ends, before relaxing and in one cell of its face, in Se, Ga at 1.2 Å"], "other_endings": [], "bonding": "shortest distance across 3.54 Å (Se–S, the film's atom first); contacts within 1.17 times their covalent radii and 0.7 Å of both atoms' shortest: none", "structure": {"cell_A": [[6.355, 0.0, 0.0], [-3.178, 5.504, 0.0], [0.0, 0.0, 60.48]], "symbols": "S Mo S S Mo S S Mo S S Mo S S Mo S S Mo S S Mo S S Mo S S Mo S S Mo S S Mo S S Mo S S Mo S S Mo S S Mo S S Mo S Se Ga Ga Se Se Ga Ga Se Se Ga Ga Se Se Ga Ga Se Se Ga Ga Se Se Ga Ga Se Se Ga Ga Se Se Ga Ga Se Se Ga Ga Se", "substrate_atoms": 48, "positions_from_the_learned_potential_A": [[1.59, 0.93, 7.22], [1.59, 2.76, 8.78], [1.59, 0.93, 10.33], [-0.0, 0.0, 13.36], [-0.0, 1.83, 14.92], [0.0, 0.0, 16.47], [-0.0, 1.83, 19.57], [1.59, 0.92, 21.12], [0.0, 1.83, 22.68], [1.59, 0.91, 25.7], [1.59, 2.74, 27.26], [1.59, 0.92, 28.81], [-0.0, 3.68, 7.22], [3.18, 0.01, 8.78], [-0.0, 3.68, 10.33], [4.77, 2.75, 13.36], [-1.59, 4.59, 14.92], [-1.59, 2.75, 16.47], [-1.59, 4.59, 19.57], [-0.0, 3.67, 21.12], [-1.59, 4.59, 22.68], [0.0, 3.66, 25.7], [-0.0, 5.49, 27.26], [0.0, 3.66, 28.82], [4.76, 0.93, 7.22], [-1.59, 2.76, 8.78], [4.76, 0.93, 10.33], [3.18, 0.0, 13.36], [3.18, 1.83, 14.92], [3.18, 0.0, 16.47], [3.18, 1.83, 19.57], [4.77, 0.92, 21.12], [3.18, 1.83, 22.68], [4.77, 0.91, 25.7], [4.77, 2.74, 27.26], [4.76, 0.9, 28.81], [3.18, 3.68, 7.22], [-0.0, 0.01, 8.78], [3.18, 3.68, 10.33], [1.59, 2.75, 13.36], [1.59, 4.59, 14.92], [1.59, 2.75, 16.47], [1.59, 4.59, 19.57], [3.18, 3.67, 21.12], [1.59, 4.59, 22.68], [3.18, 3.66, 25.7], [3.18, 5.49, 27.26], [3.19, 3.66, 28.81], [-1.05, 5.4, 53.26], [1.07, 1.73, 52.06], [1.07, 1.73, 49.62], [-1.05, 5.4, 48.43], [1.01, 1.75, 45.12], [-1.11, 5.42, 43.92], [-1.11, 5.42, 41.5], [1.01, 1.75, 40.31], [-1.05, 5.4, 36.99], [1.07, 1.73, 35.79], [1.07, 1.73, 33.35], [-1.05, 5.4, 32.16], [5.31, 1.73, 53.26], [4.25, 3.56, 52.06], [4.25, 3.56, 49.62], [5.3, 1.73, 48.43], [4.19, 3.58, 45.12], [5.25, 1.75, 43.92], [5.25, 1.75, 41.5], [4.19, 3.58, 40.31], [5.3, 1.73, 36.99], [4.25, 3.57, 35.79], [4.24, 3.57, 33.35], [5.31, 1.73, 32.16], [2.13, 3.56, 53.26], [1.07, 5.4, 52.06], [1.07, 5.4, 49.62], [2.13, 3.56, 48.43], [1.01, 5.42, 45.12], [2.07, 3.58, 43.92], [2.07, 3.58, 41.5], [1.01, 5.42, 40.31], [2.13, 3.57, 36.99], [1.07, 5.4, 35.79], [1.07, 5.4, 33.35], [2.12, 3.56, 32.16]], "relaxed_positions_A": [[1.59, 0.93, 7.22], [1.59, 2.76, 8.78], [1.59, 0.93, 10.33], [0.0, 0.0, 13.36], [0.0, 1.83, 14.92], [0.0, 0.0, 16.47], [0.0, 1.83, 19.57], [1.59, 0.92, 21.12], [0.0, 1.83, 22.68], [1.59, 0.91, 25.7], [1.6, 2.75, 27.26], [1.59, 0.92, 28.81], [-0.0, 3.68, 7.22], [3.18, 0.01, 8.78], [-0.0, 3.68, 10.33], [4.77, 2.75, 13.36], [-1.59, 4.59, 14.92], [-1.59, 2.75, 16.47], [-1.59, 4.59, 19.57], [0.0, 3.67, 21.12], [-1.59, 4.59, 22.68], [0.0, 3.66, 25.71], [-0.0, 5.49, 27.26], [0.0, 3.66, 28.82], [4.76, 0.93, 7.22], [-1.59, 2.76, 8.78], [4.76, 0.93, 10.33], [3.18, 0.0, 13.36], [3.18, 1.83, 14.92], [3.18, 0.0, 16.47], [3.18, 1.83, 19.57], [4.77, 0.92, 21.12], [3.18, 1.83, 22.68], [4.77, 0.91, 25.7], [4.77, 2.74, 27.26], [4.76, 0.9, 28.81], [3.18, 3.68, 7.22], [-0.0, 0.01, 8.78], [3.18, 3.68, 10.33], [1.59, 2.75, 13.36], [1.59, 4.59, 14.92], [1.59, 2.75, 16.47], [1.59, 4.59, 19.57], [3.18, 3.67, 21.12], [1.59, 4.59, 22.68], [3.19, 3.66, 25.7], [3.18, 5.5, 27.26], [3.19, 3.66, 28.81], [-1.05, 5.4, 53.29], [1.07, 1.73, 52.09], [1.07, 1.73, 49.65], [-1.05, 5.4, 48.46], [1.01, 1.75, 45.15], [-1.11, 5.42, 43.95], [-1.11, 5.42, 41.53], [1.01, 1.75, 40.34], [-1.05, 5.4, 37.02], [1.07, 1.73, 35.82], [1.07, 1.73, 33.39], [-1.05, 5.4, 32.19], [5.31, 1.73, 53.29], [4.25, 3.56, 52.09], [4.25, 3.56, 49.65], [5.31, 1.73, 48.46], [4.19, 3.58, 45.15], [5.25, 1.75, 43.95], [5.25, 1.75, 41.53], [4.19, 3.58, 40.34], [5.3, 1.73, 37.02], [4.24, 3.57, 35.82], [4.24, 3.57, 33.39], [5.31, 1.74, 32.2], [2.13, 3.56, 53.29], [1.07, 5.39, 52.09], [1.07, 5.4, 49.65], [2.13, 3.56, 48.46], [1.01, 5.42, 45.15], [2.07, 3.58, 43.95], [2.07, 3.58, 41.53], [1.01, 5.42, 40.34], [2.13, 3.56, 37.02], [1.07, 5.4, 35.82], [1.07, 5.4, 33.39], [2.12, 3.56, 32.2]], "largest_force_eV_per_A": 0.018}, "run_times": ["structure search with the learned potential PET-MAD and D3 (84 atoms): 157 s on 16 vCPUs (AMD EPYC).", "r²SCAN+rVV10 potentials and edges of a bulk crystal in our DFT code, 2 runs (3 to 8 atoms): 7 to 9 s each on 16 vCPUs (AMD EPYC, Intel Xeon).", "HSE06 band edges of a bulk crystal in our DFT code, 2 runs (3 to 8 atoms): 7 to 17 s each on 16 vCPUs (AMD EPYC).", "r²SCAN+rVV10 relaxation of a slab in our DFT code, 3 runs (36 to 84 atoms): 36 to 223 s each on 16 vCPUs (AMD EPYC, Intel Xeon).", "r²SCAN+rVV10 single point of a slab in our DFT code, 3 runs (36 to 84 atoms): 16 to 120 s each on 16 vCPUs (AMD EPYC, Intel Xeon)."]}